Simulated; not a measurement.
{"material": "P2₁/m PbTi₃O₇(100) on P4₂/mnm MgF₂(100)", "family": "junctions of semiconductors and insulators", "design": {"substrate": "MgF2", "film": "PbTi3O7", "fit": 1}, "method": "One abrupt interface between two stoichiometric slabs in vacuum, at 0 K, with the film strained to the substrate. Indices are on the axes of each space group's standard setting. Each crystal was relaxed beforehand in r²SCAN+rVV10 in VASP. The learned potential PET-MAD ranked its faces and endings, and with D3 chose the arrangement, and but for magnetic metals and some other magnets set the film's thinning and inner displacements and each slab's far face, which DFT holds as they are. r²SCAN+rVV10 in our DFT code (PAW, 480 eV, dipole correction) relaxed up to 6 Å on each side of the interface, and the same atoms of each slab alone, for up to three pairs of endings. The values are those of the pair with the highest work of separation less the cost of its two cuts, which is the potential's less what the bare slabs gain in DFT. Band edges are those of the unstrained bulk crystals in HSE06, plus any spin–orbit shift from r²SCAN in VASP, lined up by the atoms' potentials in each slab's middle, and followed to the interface along any field there.", "check_against_measurements": {"summary": "The valence offsets were compared with published measurements on 103 pairs, whatever face was measured, and the conduction offsets on 40, many of them derived from measured gaps. They were 0.91 and 0.93 eV off (root mean square). Half of the valence offsets were within 0.38 eV, but 19 missed by over 1 eV, and the worst by 3.9 eV. Sorted afterwards, those with a face that is said to be made neutral by a partly filled plane, or with a warning of a field, did no better than predicting no change, and those with a gap of over 6 eV were about 1.2 eV off. The work and the dipole are unchecked. About a fifth of the library was added after this comparison: most of its magnets, ordered alloys and semimetals, every crystal of over 24 atoms, and those with Pr, Nd or a noble gas.", "properties": {"valence offset": {"bar": "missed, with a mean error in a change of 0.92 eV, against a bar of 0.35 and 1.76 for predicting no change", "least_change_taken_as_resolved": "0.95 eV"}, "conduction offset": {"bar": "missed, with a mean error in a change of 0.70 eV, against a bar of 0.35 and 1.42 for predicting no change", "least_change_taken_as_resolved": "0.95 eV"}}}, "warnings": ["Nothing tests how far the two crystals would react in time, or whether this interface could be grown. Other faces, endings or oxygen contents can give very different values."], "caution": "Some of these results are doubtful; see the notes after them.", "substrate": {"formula": "MgF2", "space_group": "P4_2/mnm", "lattice_lengths_A": [4.586, 4.586, 3.027], "face": "(100)", "cells_in_the_ending": 1, "outer_planes_before_relaxing": "F, Mg at 0.9 Å, F at 1.8 Å, F at 2.3 Å", "on_the_relaxed_bare_face": "each element's outermost atom lies at a depth of 0.0 Å for F and 1.0 Å for Mg", "hse06_gap_eV": 9.63, "r2scan_rvv10_gap_without_spin_orbit_coupling_eV": 8.14, "spin_orbit_coupling_included": false, "bare_ionisation_energy_eV": 11.62, "bare_electron_affinity_eV": 1.98}, "film": {"formula": "PbTi3O7", "space_group": "P2_1/m", "lattice_lengths_A": [6.585, 3.808, 10.722], "face": "(100)", "cells_in_the_ending": 1, "outer_planes_before_relaxing": "PbO, O at 1.0 Å, TiO₂ at 1.6 Å, Ti at 2.0 Å (the cut goes through a plane of Pb₂O, and leaves it partly filled, with PbO)", "on_the_relaxed_bare_face": "each element's outermost atom lies at a depth of 0.0 Å for Pb, 0.5 Å for O and 1.9 Å for Ti", "note": "The lattice lengths are the unstrained crystal's, and the bare levels the strained film's.", "hse06_gap_eV": 3.29, "r2scan_rvv10_gap_without_spin_orbit_coupling_eV": 2.32, "spin_orbit_coupling_included": true, "bare_ionisation_energy_eV": 5.86, "bare_electron_affinity_eV": 2.57}, "fit": "2 cells of PbTi₃O₇(100) on 6 of MgF₂(100), with [010] along [01-2], in 83.3 Å² and 276 atoms; the film is strained by +4.6% and −2.5% in the plane and −0.6% along its normal", "values": {"valence_offset_eV": 4.7, "conduction_offset_eV": -1.65, "work_of_separation_J_per_m2": 0.21, "shortest_distance_across_A": 2.16, "interface_dipole_eV": -1.06, "alignment": "straddling (type I), with the lower conduction edge in PbTi₃O₇ and the higher valence edge in PbTi₃O₇"}, "standard_errors": {}, "definitions": {"valence_offset_eV": "The film's valence edge less the substrate's.", "conduction_offset_eV": "The film's conduction edge less the substrate's.", "work_of_separation_J_per_m2": "The energy to part the interface into two relaxed slabs, with the film still strained.", "shortest_distance_across_A": "The shortest distance between an atom of the substrate and one of the film.", "interface_dipole_eV": "How far joining raises the film's levels against the substrate's, from where a common vacuum level puts them."}, "search": ["the learned potential PET-MAD, with D3's dispersion, relaxed 32 placings, and has a work of separation of 0.25 J/m² for this one", "MgF₂ ends, before relaxing and in one cell of its face, in F, Mg at 0.9 Å, F at 1.8 Å, F at 2.3 Å", "PbTi₃O₇ ends, before relaxing and in one cell of its face, in PbO, O at 1.0 Å, TiO₂ at 1.6 Å, Ti at 2.0 Å (the cut goes through a plane of Pb₂O, and leaves it partly filled, with PbO)"], "other_endings": [], "bonding": "shortest distance across 2.16 Å (O–Mg, the film's atom first); contacts within 1.17 times their covalent radii and 0.7 Å of both atoms' shortest: O–Mg 1.2 per nm² at 2.16 Å, Pb–Mg 1.2 per nm² at 3.01 Å", "structure": {"cell_A": [[6.053, 4.586, 0.0], [-6.053, 9.173, 0.0], [0.0, 0.0, 53.76]], "symbols": "F Mg F F Mg F F Mg F F Mg F F Mg F F Mg F F Mg F F Mg F F Mg F F Mg F F Mg F F Mg F F Mg F F Mg F F Mg F F Mg F F Mg F F Mg F F Mg F F Mg F F Mg F F Mg F F Mg F F Mg F F Mg F F Mg F F Mg F F Mg F F Mg F F Mg F F Mg F F Mg F F Mg F F Mg F F Mg F F Mg F F Mg F F Mg F F Mg F F Mg F F Mg F F Mg F F Mg F F Mg F F Mg F F Mg F F Mg F F Mg F Pb O O O Ti O Ti O O Ti O O Ti O O Ti O Ti O O O Pb Pb O O O Ti O Ti O O Ti O O Ti O O Ti O Ti O O O Pb Pb O O O Ti O Ti O O Ti O O Ti O O Ti O Ti O O O Pb Pb O O O Ti O Ti O O Ti O O Ti O O Ti O Ti O O O Pb Pb O O O Ti O Ti O O Ti O O Ti O O Ti O Ti O O O Pb Pb O O O Ti O Ti O O Ti O O Ti O O Ti O Ti O O O Pb", "substrate_atoms": 144, "positions_from_the_learned_potential_A": [[-3.03, 6.22, 7.4], [-1.51, 6.82, 8.38], [-3.03, 7.89, 9.23], [-1.51, 5.54, 9.84], [-3.03, 4.59, 10.72], [-1.51, 8.25, 11.61], [-3.03, 5.96, 12.13], [-1.51, 6.88, 13.03], [-3.03, 7.78, 13.94], [-1.51, 5.49, 14.42], [-3.03, 4.59, 15.32], [-1.51, 8.27, 16.23], [-3.03, 5.97, 16.71], [-1.51, 6.88, 17.62], [-3.03, 7.78, 18.52], [-1.51, 5.49, 19.01], [-3.03, 4.59, 19.91], [-1.5, 8.26, 20.78], [-3.06, 5.96, 21.36], [-1.54, 6.94, 22.17], [-3.01, 7.88, 23.1], [-1.56, 5.69, 23.66], [-3.02, 4.59, 24.47], [-1.47, 8.54, 25.57], [-3.03, 10.81, 7.4], [-1.51, 11.41, 8.38], [3.03, 3.31, 9.23], [-1.51, 10.13, 9.84], [-3.03, 9.18, 10.72], [4.54, 3.66, 11.61], [-3.03, 10.55, 12.13], [-1.51, 11.47, 13.03], [3.03, 3.2, 13.94], [-1.51, 10.08, 14.42], [-3.03, 9.17, 15.32], [4.54, 3.68, 16.23], [-3.03, 10.56, 16.71], [-1.51, 11.47, 17.62], [3.03, 3.2, 18.52], [-1.51, 10.08, 19.01], [-3.03, 9.17, 19.91], [4.55, 3.66, 20.81], [-3.0, 10.49, 21.37], [-1.47, 11.5, 22.26], [2.99, 3.23, 23.0], [-1.47, 10.17, 23.7], [-2.99, 9.18, 24.57], [4.46, 3.53, 25.33], [-0.0, 1.64, 7.4], [1.51, 2.24, 8.38], [-0.0, 3.31, 9.23], [-4.54, 10.13, 9.84], [-0.0, 0.0, 10.72], [1.51, 3.66, 11.61], [0.0, 1.37, 12.13], [1.51, 2.29, 13.03], [-0.0, 3.2, 13.94], [-4.54, 10.08, 14.42], [0.0, 0.0, 15.32], [1.51, 3.68, 16.23], [0.0, 1.39, 16.71], [1.51, 2.29, 17.62], [-0.0, 3.2, 18.52], [-4.54, 10.08, 19.01], [0.0, 0.0, 19.91], [1.51, 3.64, 20.8], [-0.01, 1.31, 21.37], [1.51, 2.21, 22.22], [-0.01, 3.24, 23.01], [-4.54, 10.24, 23.88], [0.01, 13.7, 25.05], [1.37, 3.95, 25.32], [-0.0, 6.22, 7.4], [1.51, 6.82, 8.38], [-0.0, 7.89, 9.23], [1.51, 5.54, 9.84], [-0.0, 4.59, 10.72], [1.51, 8.25, 11.61], [0.0, 5.96, 12.13], [1.51, 6.88, 13.03], [0.0, 7.78, 13.94], [1.51, 5.49, 14.42], [-0.0, 4.59, 15.32], [1.51, 8.27, 16.23], [0.0, 5.97, 16.71], [1.51, 6.88, 17.62], [0.0, 7.78, 18.52], [1.51, 5.49, 19.01], [-0.0, 4.59, 19.91], [1.51, 8.25, 20.79], [-0.01, 5.95, 21.36], [1.53, 6.91, 22.17], [0.01, 7.83, 23.1], [1.55, 5.64, 23.64], [-0.03, 4.65, 24.26], [1.61, 8.33, 25.46], [-0.0, 10.81, 7.4], [1.51, 11.41, 8.38], [-0.0, 12.48, 9.23], [1.51, 10.13, 9.84], [-0.0, 9.18, 10.72], [-4.54, 8.25, 11.61], [0.0, 10.55, 12.13], [-4.54, 6.88, 13.03], [0.0, 12.37, 13.94], [1.51, 10.08, 14.42], [-0.0, 9.17, 15.32], [-4.54, 8.27, 16.23], [0.0, 10.56, 16.71], [-4.54, 6.88, 17.62], [0.0, 12.37, 18.52], [1.51, 10.08, 19.01], [-0.0, 9.17, 19.91], [-4.54, 8.26, 20.81], [0.03, 10.54, 21.37], [-4.56, 6.95, 22.28], [0.03, 12.47, 23.18], [1.51, 10.21, 23.8], [0.02, 9.09, 24.56], [-4.36, 8.36, 25.59], [3.03, 6.22, 7.4], [4.54, 6.82, 8.38], [3.03, 7.89, 9.23], [4.54, 5.54, 9.84], [3.03, 4.59, 10.72], [-1.51, 3.66, 11.61], [3.03, 5.96, 12.13], [-1.51, 2.29, 13.03], [3.03, 7.78, 13.94], [4.54, 5.49, 14.42], [3.03, 4.59, 15.32], [-1.51, 3.68, 16.23], [3.03, 5.97, 16.71], [-1.51, 2.29, 17.62], [3.03, 7.78, 18.52], [4.54, 5.49, 19.01], [3.03, 4.59, 19.91], [-1.52, 3.65, 20.82], [3.03, 5.93, 21.35], [4.54, 6.82, 22.25], [3.04, 7.86, 23.07], [4.52, 5.63, 23.86], [3.05, 4.42, 24.44], [-1.45, 3.96, 25.4], [0.6, 11.91, 46.36], [1.66, 1.45, 45.9], [-3.39, 7.95, 45.25], [3.12, 8.85, 44.68], [4.05, 7.41, 44.42], [-0.18, 3.54, 44.8], [1.04, 1.96, 44.36], [5.29, 5.73, 43.98], [-4.11, 9.69, 43.39], [-3.19, 7.92, 43.4], [1.58, 11.03, 43.32], [-2.03, 6.32, 42.97], [2.72, 9.48, 42.86], [3.86, 7.64, 42.6], [0.58, 2.41, 42.08], [4.91, 6.14, 41.78], [-0.02, 13.73, 41.45], [-4.34, 9.91, 41.47], [-3.41, 8.32, 41.44], [2.65, 9.6, 40.98], [4.64, 6.55, 40.1], [-1.14, 5.24, 39.87], [1.5, 11.3, 39.77], [-4.28, 10.0, 39.54], [-2.33, 6.91, 38.74], [3.67, 8.15, 38.2], [4.69, 6.64, 38.16], [0.36, 2.82, 38.15], [-4.52, 10.32, 37.83], [-0.25, 0.38, 37.51], [-3.55, 8.84, 37.04], [-2.49, 7.1, 36.9], [2.26, 10.25, 36.75], [-1.36, 5.5, 36.41], [-2.66, 4.05, 36.27], [4.45, 6.91, 36.12], [1.14, 1.61, 35.66], [5.42, 5.42, 35.34], [0.54, 12.93, 35.02], [-3.79, 9.11, 35.0], [-2.78, 7.6, 34.97], [3.22, 8.83, 34.42], [5.17, 5.75, 33.62], [-0.61, 4.44, 33.39], [2.03, 10.5, 33.29], [-3.75, 9.19, 33.06], [-1.75, 6.14, 32.21], [-1.75, 2.81, 31.76], [-0.82, 1.25, 31.66], [0.92, 2.01, 31.71], [-4.0, 9.6, 31.38], [-5.72, 8.76, 31.1], [-2.97, 8.09, 30.55], [-1.88, 6.25, 30.33], [-3.19, 4.86, 30.31], [-0.74, 4.71, 29.82], [-2.07, 3.27, 29.81], [-0.99, 1.53, 29.69], [-4.35, 10.0, 29.19], [-0.05, 0.09, 28.69], [-4.94, 7.62, 28.37], [-3.12, 8.33, 28.71], [-2.24, 6.84, 28.49], [3.75, 7.83, 28.04], [-0.33, 0.67, 27.06], [0.38, 3.4, 27.5], [-2.43, 9.62, 46.36], [4.69, 3.74, 45.9], [-0.37, 10.24, 45.25], [0.09, 6.56, 44.68], [1.02, 5.11, 44.42], [2.85, 5.84, 44.8], [4.07, 4.25, 44.36], [2.26, 3.44, 43.98], [-1.09, 11.98, 43.39], [-0.16, 10.21, 43.4], [-1.45, 8.73, 43.32], [1.0, 8.61, 42.97], [-0.31, 7.19, 42.86], [0.83, 5.35, 42.6], [3.61, 4.71, 42.08], [1.88, 3.84, 41.78], [-3.04, 11.43, 41.45], [-1.31, 12.2, 41.47], [-0.38, 10.61, 41.44], [-0.38, 7.31, 40.98], [1.62, 4.26, 40.1], [1.89, 7.53, 39.87], [-1.53, 9.0, 39.77], [-1.25, 12.29, 39.54], [0.7, 9.2, 38.74], [0.65, 5.86, 38.2], [1.67, 4.35, 38.16], [3.38, 5.11, 38.15], [-1.49, 12.62, 37.83], [2.78, 2.67, 37.51], [-0.53, 11.13, 37.04], [0.53, 9.39, 36.9], [-0.77, 7.96, 36.75], [1.67, 7.79, 36.41], [0.37, 6.35, 36.27], [1.42, 4.61, 36.12], [4.17, 3.9, 35.66], [2.39, 3.12, 35.34], [-2.49, 10.64, 35.02], [-0.77, 11.4, 35.0], [0.25, 9.89, 34.97], [0.2, 6.54, 34.42], [2.15, 3.46, 33.62], [2.42, 6.73, 33.39], [-1.0, 8.2, 33.29], [-0.72, 11.49, 33.06], [1.22, 8.45, 32.27], [1.21, 5.08, 31.75], [2.19, 3.53, 31.67], [3.93, 4.34, 31.67], [-0.97, 11.93, 31.39], [-2.69, 11.05, 31.07], [0.07, 10.41, 30.6], [1.15, 8.55, 30.39], [-0.17, 7.15, 30.22], [2.27, 6.99, 30.11], [1.02, 5.58, 29.81], [1.92, 3.74, 29.74], [-1.29, 12.37, 29.15], [-3.0, 11.48, 28.85], [-1.86, 9.87, 28.42], [-0.06, 10.64, 28.77], [0.85, 9.18, 28.54], [1.24, 5.62, 27.99], [2.56, 2.72, 27.28], [2.93, 6.37, 26.77]], "relaxed_positions_A": [[-3.03, 6.22, 7.4], [-1.51, 6.82, 8.38], [-3.03, 7.89, 9.23], [-1.51, 5.54, 9.84], [-3.03, 4.59, 10.72], [-1.51, 8.25, 11.61], [-3.03, 5.96, 12.13], [-1.51, 6.88, 13.03], [-3.03, 7.78, 13.94], [-1.51, 5.49, 14.42], [-3.03, 4.59, 15.32], [-1.51, 8.27, 16.23], [-3.03, 5.97, 16.71], [-1.51, 6.88, 17.62], [-3.03, 7.78, 18.52], [-1.51, 5.49, 19.01], [-3.03, 4.59, 19.91], [-1.5, 8.25, 20.78], [-3.06, 5.97, 21.36], [-1.54, 6.94, 22.18], [-3.01, 7.89, 23.09], [-1.57, 5.69, 23.66], [-3.02, 4.59, 24.5], [-1.49, 8.52, 25.55], [-3.03, 10.81, 7.4], [-1.51, 11.41, 8.38], [3.03, 3.31, 9.23], [-1.51, 10.13, 9.84], [-3.03, 9.18, 10.72], [4.54, 3.66, 11.61], [-3.03, 10.55, 12.13], [-1.51, 11.47, 13.03], [3.03, 3.2, 13.94], [-1.51, 10.08, 14.42], [-3.03, 9.17, 15.32], [4.54, 3.68, 16.23], [-3.03, 10.56, 16.71], [-1.51, 11.47, 17.62], [3.03, 3.2, 18.52], [-1.51, 10.08, 19.01], [-3.03, 9.17, 19.91], [4.55, 3.66, 20.8], [-3.0, 10.5, 21.37], [-1.47, 11.51, 22.27], [2.99, 3.25, 22.99], [-1.47, 10.17, 23.7], [-3.0, 9.18, 24.57], [4.46, 3.51, 25.31], [-0.0, 1.64, 7.4], [1.51, 2.24, 8.38], [-0.0, 3.31, 9.23], [-4.54, 10.13, 9.84], [-0.0, 0.0, 10.72], [1.51, 3.66, 11.61], [0.0, 1.37, 12.13], [1.51, 2.29, 13.03], [0.0, 3.2, 13.94], [-4.54, 10.08, 14.42], [0.0, 0.0, 15.32], [1.51, 3.68, 16.23], [0.0, 1.39, 16.71], [1.51, 2.29, 17.62], [0.0, 3.2, 18.52], [-4.54, 10.08, 19.01], [0.0, 0.0, 19.91], [1.51, 3.63, 20.79], [-0.01, 1.32, 21.36], [1.51, 2.21, 22.23], [-0.01, 3.25, 22.99], [-4.55, 10.24, 23.87], [-0.01, 13.71, 25.06], [1.36, 3.93, 25.3], [-0.0, 6.22, 7.4], [1.51, 6.82, 8.38], [-0.0, 7.89, 9.23], [1.51, 5.54, 9.84], [-0.0, 4.59, 10.72], [1.51, 8.25, 11.61], [0.0, 5.96, 12.13], [1.51, 6.88, 13.03], [0.0, 7.78, 13.94], [1.51, 5.49, 14.42], [0.0, 4.59, 15.32], [1.51, 8.27, 16.23], [0.0, 5.97, 16.71], [1.51, 6.88, 17.62], [0.0, 7.78, 18.52], [1.51, 5.49, 19.01], [0.0, 4.59, 19.91], [1.51, 8.25, 20.79], [-0.01, 5.95, 21.35], [1.53, 6.92, 22.18], [0.01, 7.84, 23.09], [1.55, 5.64, 23.63], [-0.04, 4.65, 24.26], [1.6, 8.34, 25.46], [-0.0, 10.81, 7.4], [1.51, 11.41, 8.38], [-0.0, 12.48, 9.23], [1.51, 10.13, 9.84], [-0.0, 9.18, 10.72], [-4.54, 8.25, 11.61], [0.0, 10.55, 12.13], [-4.54, 6.88, 13.03], [0.0, 12.37, 13.94], [1.51, 10.08, 14.42], [0.0, 9.17, 15.32], [-4.54, 8.27, 16.23], [0.0, 10.56, 16.71], [-4.54, 6.88, 17.62], [0.0, 12.37, 18.52], [1.51, 10.08, 19.01], [0.0, 9.17, 19.91], [-4.54, 8.26, 20.81], [0.02, 10.54, 21.37], [-4.56, 6.95, 22.29], [0.02, 12.48, 23.17], [1.5, 10.21, 23.79], [0.02, 9.09, 24.57], [-4.38, 8.37, 25.58], [3.03, 6.22, 7.4], [4.54, 6.82, 8.38], [3.03, 7.89, 9.23], [4.54, 5.54, 9.84], [3.03, 4.59, 10.72], [-1.51, 3.66, 11.61], [3.03, 5.96, 12.13], [-1.51, 2.29, 13.03], [3.03, 7.78, 13.94], [4.54, 5.49, 14.42], [3.03, 4.59, 15.32], [-1.51, 3.68, 16.23], [3.03, 5.97, 16.71], [-1.51, 2.29, 17.62], [3.03, 7.78, 18.52], [4.54, 5.49, 19.01], [3.03, 4.59, 19.91], [-1.52, 3.65, 20.81], [3.03, 5.94, 21.34], [4.54, 6.82, 22.26], [3.04, 7.87, 23.07], [4.53, 5.63, 23.86], [3.05, 4.42, 24.47], [-1.44, 3.94, 25.38], [0.59, 11.9, 46.36], [1.65, 1.44, 45.91], [-3.4, 7.94, 45.25], [3.11, 8.85, 44.68], [4.04, 7.4, 44.42], [-0.19, 3.54, 44.8], [1.03, 1.95, 44.37], [5.28, 5.72, 43.98], [-4.12, 9.68, 43.4], [-3.2, 7.91, 43.41], [1.57, 11.02, 43.32], [-2.04, 6.31, 42.98], [2.71, 9.48, 42.86], [3.85, 7.64, 42.6], [0.57, 2.41, 42.09], [4.9, 6.13, 41.78], [-0.03, 13.72, 41.45], [-4.35, 9.9, 41.48], [-3.42, 8.31, 41.44], [2.64, 9.59, 40.98], [4.63, 6.54, 40.1], [-1.15, 5.23, 39.88], [1.49, 11.29, 39.78], [-4.29, 9.99, 39.55], [-2.34, 6.9, 38.75], [3.66, 8.14, 38.2], [4.68, 6.63, 38.16], [0.35, 2.81, 38.15], [-4.53, 10.32, 37.83], [-0.26, 0.37, 37.51], [-3.56, 8.83, 37.05], [-2.5, 7.09, 36.9], [2.25, 10.24, 36.76], [-1.37, 5.49, 36.41], [-2.67, 4.04, 36.27], [4.44, 6.9, 36.12], [1.13, 1.6, 35.66], [5.4, 5.41, 35.34], [0.53, 12.93, 35.02], [-3.81, 9.1, 35.01], [-2.79, 7.59, 34.97], [3.21, 8.82, 34.42], [5.16, 5.74, 33.62], [-0.62, 4.43, 33.4], [2.02, 10.49, 33.3], [-3.76, 9.19, 33.07], [-1.76, 6.14, 32.2], [-1.76, 2.8, 31.75], [-0.82, 1.24, 31.67], [0.92, 1.99, 31.71], [-4.0, 9.59, 31.38], [-5.72, 8.74, 31.09], [-2.96, 8.08, 30.55], [-1.88, 6.25, 30.32], [-3.18, 4.84, 30.3], [-0.74, 4.69, 29.8], [-2.06, 3.25, 29.81], [-0.99, 1.51, 29.69], [-4.35, 10.0, 29.18], [-0.06, 0.08, 28.7], [-4.95, 7.61, 28.38], [-3.12, 8.32, 28.72], [-2.25, 6.84, 28.48], [3.75, 7.8, 28.03], [-0.36, 0.67, 27.07], [0.37, 3.4, 27.5], [-2.44, 9.61, 46.36], [4.68, 3.74, 45.91], [-0.38, 10.24, 45.25], [0.08, 6.55, 44.68], [1.01, 5.11, 44.42], [2.84, 5.83, 44.8], [4.06, 4.24, 44.37], [2.25, 3.43, 43.98], [-1.1, 11.98, 43.4], [-0.17, 10.21, 43.41], [-1.46, 8.73, 43.32], [0.99, 8.61, 42.98], [-0.32, 7.18, 42.86], [0.82, 5.34, 42.6], [3.6, 4.7, 42.09], [1.87, 3.84, 41.78], [-3.05, 11.43, 41.45], [-1.32, 12.19, 41.48], [-0.39, 10.6, 41.44], [-0.39, 7.3, 40.98], [1.61, 4.25, 40.1], [1.88, 7.52, 39.88], [-1.54, 9.0, 39.78], [-1.26, 12.28, 39.55], [0.69, 9.19, 38.75], [0.64, 5.85, 38.2], [1.66, 4.34, 38.16], [3.37, 5.1, 38.15], [-1.5, 12.61, 37.83], [2.77, 2.66, 37.51], [-0.54, 11.13, 37.05], [0.52, 9.39, 36.9], [-0.78, 7.95, 36.76], [1.66, 7.78, 36.41], [0.36, 6.34, 36.27], [1.41, 4.61, 36.12], [4.16, 3.9, 35.66], [2.38, 3.12, 35.34], [-2.5, 10.63, 35.02], [-0.78, 11.39, 35.01], [0.24, 9.88, 34.97], [0.19, 6.53, 34.42], [2.14, 3.45, 33.62], [2.41, 6.72, 33.4], [-1.01, 8.2, 33.3], [-0.73, 11.48, 33.07], [1.21, 8.45, 32.25], [1.21, 5.07, 31.74], [2.18, 3.52, 31.68], [3.93, 4.32, 31.67], [-0.97, 11.92, 31.4], [-2.69, 11.04, 31.07], [0.08, 10.41, 30.6], [1.15, 8.54, 30.38], [-0.16, 7.13, 30.21], [2.27, 6.98, 30.09], [1.02, 5.57, 29.81], [1.92, 3.72, 29.74], [-1.3, 12.36, 29.16], [-3.02, 11.47, 28.84], [-1.86, 9.87, 28.44], [-0.06, 10.64, 28.77], [0.85, 9.17, 28.53], [1.26, 5.59, 27.98], [2.55, 2.7, 27.27], [2.95, 6.34, 26.78]], "largest_force_eV_per_A": 0.011}, "notes_on_the_results": {"warnings": ["PbTi₃O₇'s bare levels, and so the dipole, are those of its partly filled plane, and may be far from a real surface's. So may the line-up, where the crystals hardly bond."]}, "run_times": ["structure search with the learned potential PET-MAD and D3 (276 atoms): 543 s on 16 vCPUs (AMD EPYC).", "r²SCAN+rVV10 potentials and edges of a bulk crystal in our DFT code, 2 runs (6 to 22 atoms): 3 to 18 s each on 16 vCPUs (AMD EPYC).", "HSE06 band edges of a bulk crystal in our DFT code (6 atoms): 5 s on 16 vCPUs (Intel Xeon).", "HSE06 band edges of a bulk crystal in our DFT code (22 atoms): 10 s on 60 vCPUs (AMD EPYC).", "r²SCAN+rVV10 relaxation of a slab in our DFT code, 3 runs (132 to 276 atoms): 79 to 2,322 s each on 16 vCPUs (Intel Xeon).", "r²SCAN+rVV10 single point of a slab in our DFT code, 3 runs (132 to 276 atoms): 61 to 695 s each on 16 vCPUs (Intel Xeon)."]}